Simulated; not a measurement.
{"material": "amorphous Al₄₀Si₃₃Sc₂₇ oxide", "family": "silicate, aluminate and oxynitride glasses", "design": {"Al": 40, "Mg": 0, "Sr": 0, "La": 0, "Y": 0, "Sc": 27, "Ta": 0, "Ti": 0, "nitrogen": 0}, "nominal_atomic_percent": {"Al": 15.01, "Si": 12.38, "Sc": 10.13, "O": 62.48}, "method": "One small cell of this glass, which a learned potential quenched from the melt. r²SCAN in the DFT code relaxed the atoms without spin, in a cell whose volume the potential had set, and HSE06 was run on the result. A gap lies between a cell's highest filled and lowest empty levels at Γ, so tail and defect states count. The formation energy is from the elements' crystals and O₂ and N₂ molecules, with no correction. The quench is many orders of magnitude faster than any real melt's, and the glass has no hydrogen or pores, so a deposited film may be denser or lighter. This composition may crystallise or unmix when it is really melted.", "check_against_measurements": "None of these values has been checked against measurements.", "atoms_in_the_cell": {"Al": 12, "O": 50, "Sc": 8, "Si": 10}, "shows_crystalline_order": false, "formation_energy_ev_per_atom": -3.186, "r2scan_gap_ev": 4.471, "hse06_gap_ev": 5.777, "relaxation": {"converged": true, "steps": 6, "energy_change_ev": -0.077, "largest_force_left_ev_per_angstrom": 0.055}, "structure_from_the_learned_potential": {"cubic_cell_side_angstrom": 10.057, "positions_angstrom": {"Al": [[1.622, 8.992, 6.088], [4.086, 3.63, 2.138], [9.219, 8.641, 4.825], [8.021, 8.817, 7.919], [8.207, 4.811, 7.981], [8.742, 5.742, 3.565], [6.768, 7.637, 3.738], [1.785, 8.957, 0.194], [3.353, 0.564, 1.966], [2.657, 3.374, 5.308], [5.613, 6.857, 8.125], [7.181, 0.654, 4.65]], "O": [[6.603, 1.822, 3.493], [2.087, 4.907, 5.975], [9.758, 5.565, 7.425], [6.285, 8.479, 8.148], [3.888, 2.725, 6.44], [8.505, 4.256, 2.612], [0.06, 1.852, 7.667], [1.261, 7.259, 6.107], [1.849, 0.877, 2.733], [4.091, 4.069, 8.701], [9.54, 1.759, 3.404], [9.706, 7.409, 3.628], [4.236, 1.995, 1.501], [1.05, 8.507, 1.724], [4.935, 5.368, 5.253], [7.71, 9.148, 4.016], [9.854, 5.185, 4.823], [5.004, 1.492, 8.525], [6.622, 0.154, 0.674], [6.924, 3.795, 5.477], [3.259, 8.98, 5.507], [8.257, 5.446, 9.612], [0.567, 9.765, 4.793], [2.44, 2.068, 8.592], [7.37, 6.759, 2.366], [2.975, 4.75, 1.406], [8.439, 2.054, 1.109], [2.353, 6.976, 3.635], [5.262, 7.92, 4.545], [7.928, 3.139, 7.897], [8.808, 8.415, 6.465], [6.785, 5.753, 7.251], [0.696, 3.314, 1.646], [1.679, 9.815, 7.562], [4.0, 6.756, 7.469], [1.507, 2.135, 5.075], [3.741, 3.393, 3.868], [1.831, 7.442, 9.391], [1.271, 4.92, 9.605], [7.421, 6.3, 4.758], [5.289, 6.395, 9.795], [0.593, 5.949, 1.828], [0.739, 0.346, 9.821], [8.154, 1.259, 5.924], [4.329, 9.837, 3.133], [5.752, 4.024, 1.708], [8.892, 8.295, 9.39], [5.523, 0.455, 5.355], [3.394, 9.643, 0.458], [8.079, 0.503, 8.395]], "Sc": [[5.39, 2.723, 4.943], [3.438, 6.703, 5.429], [6.758, 5.563, 0.91], [5.203, 9.845, 9.413], [8.663, 0.126, 0.269], [10.04, 6.573, 9.357], [6.361, 1.999, 1.568], [3.284, 5.795, 9.191]], "Si": [[3.907, 2.601, 8.108], [8.52, 1.753, 7.393], [1.381, 4.664, 1.124], [1.233, 1.044, 8.393], [0.635, 5.717, 6.063], [9.284, 2.893, 2.232], [4.553, 9.398, 4.638], [6.471, 5.303, 5.657], [0.906, 1.165, 3.973], [1.072, 7.276, 2.745]]}}, "structure_relaxed_by_dft": {"cubic_cell_side_angstrom": 10.057, "positions_angstrom": {"Al": [[1.639, 8.997, 6.099], [4.086, 3.635, 2.145], [9.231, 8.615, 4.823], [8.015, 8.81, 7.916], [8.198, 4.817, 7.997], [8.738, 5.703, 3.596], [6.767, 7.628, 3.732], [1.784, 8.969, 0.195], [3.394, 0.56, 1.96], [2.659, 3.387, 5.323], [5.598, 6.872, 8.121], [7.183, 0.645, 4.637]], "O": [[6.604, 1.83, 3.494], [2.093, 4.926, 6.002], [9.751, 5.59, 7.448], [6.277, 8.49, 8.156], [3.888, 2.727, 6.449], [8.521, 4.228, 2.646], [0.059, 1.857, 7.644], [1.253, 7.268, 6.095], [1.915, 0.883, 2.778], [4.096, 4.077, 8.703], [9.569, 1.732, 3.398], [9.707, 7.369, 3.624], [4.268, 2.001, 1.509], [1.064, 8.514, 1.735], [4.911, 5.387, 5.265], [7.724, 9.138, 4.004], [9.844, 5.162, 4.863], [5.004, 1.505, 8.524], [6.622, 0.183, 0.658], [6.898, 3.801, 5.466], [3.249, 8.975, 5.457], [8.227, 5.446, 9.626], [0.568, 9.758, 4.806], [2.437, 2.076, 8.624], [7.365, 6.751, 2.36], [2.975, 4.751, 1.405], [8.448, 2.056, 1.119], [2.349, 6.914, 3.607], [5.265, 7.912, 4.547], [7.912, 3.14, 7.903], [8.785, 8.405, 6.454], [6.77, 5.754, 7.255], [0.719, 3.307, 1.667], [1.712, 9.826, 7.565], [3.983, 6.785, 7.467], [1.498, 2.152, 5.092], [3.756, 3.377, 3.885], [1.804, 7.447, 9.399], [1.28, 4.906, 9.581], [7.414, 6.298, 4.768], [5.259, 6.415, 9.791], [0.593, 5.957, 1.753], [0.718, 0.351, 9.807], [8.136, 1.257, 5.921], [4.393, 9.81, 3.096], [5.754, 4.049, 1.708], [8.878, 8.304, 9.399], [5.524, 0.44, 5.346], [3.402, 9.657, 0.435], [8.072, 0.502, 8.387]], "Sc": [[5.379, 2.696, 4.958], [3.426, 6.712, 5.404], [6.71, 5.594, 0.894], [5.205, 9.866, 9.396], [8.645, 0.12, 0.254], [10.049, 6.566, 9.395], [6.37, 2.034, 1.569], [3.27, 5.794, 9.17]], "Si": [[3.894, 2.609, 8.117], [8.518, 1.757, 7.392], [1.394, 4.651, 1.104], [1.231, 1.052, 8.39], [0.637, 5.724, 6.081], [9.307, 2.878, 2.243], [4.562, 9.391, 4.611], [6.446, 5.307, 5.665], [0.931, 1.162, 3.987], [1.072, 7.248, 2.724]]}}, "run_times": ["a learned potential's quench at 7 K/ps in LAMMPS, 4 melts to a run, 4 runs (397 to 400 atoms): 3,647 to 4,753 s each on 4 vCPUs (AMD EPYC).", "a learned potential's quench of 6 small cells in LAMMPS (80 atoms): 310 s on 4 vCPUs (AMD EPYC).", "r²SCAN relaxation, 6 runs (80 atoms): 17 to 115 s each on 16 vCPUs (AMD EPYC, Intel Xeon).", "r²SCAN single point, 6 runs (80 atoms): 6 to 14 s each on 16 vCPUs (AMD EPYC, Intel Xeon).", "HSE06 single point, 6 runs (80 atoms): 16 to 24 s each on 16 vCPUs (AMD EPYC)."]}